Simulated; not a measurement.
{"reaction": "TiI4 + CH3 → TiI3 + CH3I", "what": "Abstraction in the gas: CH3 takes I from Ti.", "about": "One reaction of two uncharged molecules in the gas. The first is a precursor for atomic layer or chemical vapour deposition, a fragment of one or the product of its earlier exchanges, and the other a co-reactant, etchant, by-product or radical that it may meet. Such reactions run where doses overlap, and are only analogues of those on a surface. The reaction was listed by rule, so the same pair may react faster in another way, and its molecules may never have been made. Each is taken as a monomer, though some, such as BH3 and many of Al's, dimerise. Formulas show which atoms are joined, and no multiple bonds.", "method": {"program": "PySCF 2.15.1, in Gaussian basis sets with density fitting. Elements beyond Kr have scalar-relativistic core potentials, and lighter ones no relativity.", "search": "The learned potential OrbMol-v2 searched each molecule's shapes, conformers and spins. It sought the path from random guesses with the bonds half made, and by drawing the free molecules together, and followed each saddle down on both sides. Isomers of one complex are taken to interconvert freely.", "structures": "The lowest few forms of each molecule and the lowest path's saddles were relaxed in ωB97X-D3(BJ), in def2-TZVP with def2-SVP on C and H. So were that path's intermediates, and the reactants' complex and the deepest one where the potential binds them by over 34 kJ/mol, in one whole spin. That functional also gave the harmonic vibrations (by finite differences), the dipoles, the Mayer bond orders and the Hirshfeld charges, whose free atoms are spherical, spin-restricted Hartree–Fock ones.", "energies": "Single points on those structures in def2-TZVPD, with no counterpoise correction. ωB97M-V is the main method, and each molecule has the spin that is lowest in it. Open shells are unrestricted, and so is a singlet saddle, pair's complex or molecule with a partly filled d shell, where ωB97X-D3(BJ) finds that lower. Those states were tested for stability only in that functional, from which the others start. The d⁰ molecules of Cr, Ru and Os were tested too, unless a doubt says otherwise, but are taken as open shells only where all four functionals prefer that by 8 kJ/mol or more, since exact exchange favours it. Other singlet molecules are restricted and untested. r²SCAN has no exact exchange, and usually puts barriers too low. Spin–orbit coupling is left out, but for the levels of free O, OH and halogen atoms, which are from separate first-order PBE0 runs in our DFT code.", "CCSD(T)": "On restricted Hartree–Fock orbitals with a frozen core, in def2-TZVPP, plus MP2's change on going to def2-QZVPP. It isn't extrapolated to a complete basis. Transition metals' outer s and p shells, and the d shells of Ga to Br and In to I, are correlated in these valence bases with no counterpoise correction, which overbinds their saddles and complexes (by up to 26 kJ/mol, or 39%, in a few tests in MP2).", "thermal_terms": "Ideal gases at 1 bar, of rigid rotors with unscaled harmonic vibrations, each in one conformer. The entropy of modes under about 100 cm⁻¹ is damped by Grimme's formula. All the methods share these terms.", "rates": "Transition-state theory from the free reactants over each saddle, with Eckart's tunnelling. That is in series with their meeting, as hard spheres 5 Å across, and with the products' parting, by detailed balance with such a meeting (or for a single product, with its falling apart at kT/h). They're forward rates, in the limit of high pressure, with any complex in a steady state. An error of 10 kJ/mol changes one eightfold at 300 °C. The shared entropies' error can be tenfold too, and isn't in the spread."}, "known_errors": ["Against measurements on small molecules, ωB97M-V missed three of our five marks. Its reaction enthalpies are off by 7 kJ/mol on average (8%) in 27 cases with no transition metal, which passed, and by 20 (24%) in 14 with one, which missed. Its 16 rates of abstraction are off threefold on average, which passed. Its 12 other rates are off twentyfold, and their changes between like cases by 106%, which missed. The worst are its only two of transition metals: Ti(NMe2)4 with NH3 is ten million times too slow, for no known reason, and Fe(CO)4 with H2, which changes spin, 20,000 times too fast. Its 20 activation energies are off by 7 kJ/mol (42%), which missed. In that order CCSD(T), which lacks that Ti case, is off by 6%, 16%, elevenfold, eightfold and 21%. Four more cases have no calculated rate. Nearly all the rates are of silanes and germanes, and none is of Mo, W, Ru, Rh or Ir, nor of an exchange between centres, a silylation, an addition to an oxo or a transfer of O.", "In 47 random cases with a rate, most of them small, a separate search from other random starts gave one over ten times higher in 1 (2%), by 300,000 times, and over ten times lower in 2.", "DFT refines only the potential's lowest saddle for a stage, unless that fails. "], "molecules": {"TiI4": {"spin": "singlet", "reacting_bonds": ["Ti–I 2.49 Å, order 1.33"], "dipole_D": 0.0, "symmetry_number": 12}, "CH3": {"spin": "doublet", "dipole_D": 0.0, "symmetry_number": 6}, "TiI3": {"spin": "doublet", "dipole_D": 0.0, "symmetry_number": 6}, "CH3I": {"spin": "singlet", "reacting_bonds": ["C–I 2.12 Å, order 1.05"], "charges_e": ["C -0.12"], "dipole_D": 1.64, "symmetry_number": 3}}, "reaction_enthalpy_at_298_K_kJ_mol": {"ωB97M-V": -42.2, "PBE0-D3(BJ)": -8.6, "r²SCAN-D4": 34.6, "CCSD(T)": 12.0, "range": "76.8 kJ/mol, 315% of their mean size", "signs": "differ"}, "of_which_zero_point_kJ_mol": 16.0, "reaction_entropy_at_298_K_J_mol_K": 29.8, "ωB97M-V_reaction_free_energy_at_1_bar_kJ_mol": {"100 °C": -53.7, "200 °C": -57.0, "300 °C": -60.2, "400 °C": -63.2}, "paths": [{"whole_spin": "doublet", "tries": 192, "path": "The lowest found. A lower one may exist.", "stages": [{"saddle_between": "the reactants' complex and the products' complex, by descents in DFT", "imaginary_mode_cm-1": "472i", "enthalpy_over_the_free_reactants_at_298_K_kJ_mol": {"ωB97M-V": 21.8, "PBE0-D3(BJ)": 20.4, "r²SCAN-D4": 37.7, "range": "17.3 kJ/mol, 65% of their mean size", "signs": "agree"}, "of_which_zero_point_kJ_mol": 14.6, "entropy_at_298_K_J_mol_K": -132.7, "parting": ["Ti–I 2.61 Å, order 0.88"], "forming": ["C–I 2.44 Å, order 0.56"], "other_bonds_between_the_two": ["Ti–C 2.36 Å, order 0.58"], "charge_on_the_first_reactants_atoms_e": -0.08, "spin_on_them": 0.84, "structure_Å": "Ti 0.00 0.00 0.00; I -0.42 1.66 1.88; I -2.34 -0.46 -0.87; I 1.32 -1.83 1.16; I 1.38 1.78 -1.32; C 0.99 -0.51 -2.07; H 0.38 -1.34 -1.66; H 0.58 -0.22 -3.05; H 2.04 -0.82 -2.11"}], "lowest_complexes_found": [{"what": "the products' complex", "enthalpy_over_the_free_reactants_at_298_K_kJ_mol": {"ωB97M-V": -103.5, "PBE0-D3(BJ)": -74.7, "r²SCAN-D4": -21.1, "range": "82.4 kJ/mol, 124% of their mean size", "signs": "agree"}, "entropy_at_298_K_J_mol_K": -111.9, "parting": ["Ti–I 2.70 Å, order 0.63"], "forming": ["C–I 2.12 Å, order 1.02"], "charge_on_the_first_reactants_atoms_e": -0.11, "spin_on_them": 0.99}, {"what": "the reactants' complex", "enthalpy_over_the_free_reactants_at_298_K_kJ_mol": {"ωB97M-V": -0.7, "PBE0-D3(BJ)": -4.7, "r²SCAN-D4": 2.6, "range": "7.3 kJ/mol, of values near zero", "signs": "differ"}, "entropy_at_298_K_J_mol_K": -123.8, "parting": ["Ti–I 2.51 Å, order 1.29"], "forming": ["C–I 3.41 Å, order 0.00"], "other_bonds_between_the_two": ["Ti–C 2.85 Å, order 0.27"], "charge_on_the_first_reactants_atoms_e": -0.07, "spin_on_them": 0.23}]}], "rates": {"°C": [100, 200, 300, 400], "log10_rate_constant_cm3_per_molecule_and_s": {"ωB97M-V": [-16.4, -15.6, -15.0, -14.6], "PBE0-D3(BJ)": [-16.1, -15.4, -14.9, -14.5], "r²SCAN-D4": [-18.6, -17.3, -16.5, -15.9], "range": [2.5, 1.9, 1.6, 1.4]}, "ωB97M-V_log10_chance_per_collision": [-7.1, -6.4, -5.9, -5.5], "ωB97M-V_limited_at_300_°C_by": "a saddle", "ωB97M-V_tunnelling_factor_at_the_highest_saddle": [1.2, 1.1, 1.1, 1.0]}, "notes_on_the_results": {"doubts": ["TiI4 didn't converge in PW6B95-D3(BJ)."]}, "run_times": ["search over shapes, conformers and spins, with the learned potential OrbMol-v2, 4 runs (4 to 5 atoms): 12 to 17 s each on 4 vCPUs (AMD EPYC).", "ωB97X-D3(BJ) relaxations and vibrations, and single points in four functionals, in PySCF (5 atoms): 1,523 s on 8 vCPUs (Intel Xeon).", "ωB97X-D3(BJ) relaxations and vibrations, and single points in four functionals, in PySCF, 2 runs (4 to 5 atoms): 17 to 64 s each on 4 vCPUs (AMD EPYC).", "ωB97X-D3(BJ) relaxations and vibrations, and single points in four functionals, in PySCF (4 atoms): 808 s on 16 vCPUs (AMD EPYC).", "search for a reaction's path, with the learned potential OrbMol-v2, 2 runs (9 atoms): 72 to 302 s each on 16 vCPUs (AMD EPYC, Intel Xeon).", "ωB97X-D3(BJ) saddle search and vibrations, and single points in four functionals, in PySCF (9 atoms): 5,783 s on 8 vCPUs (AMD EPYC).", "ωB97X-D3(BJ) relaxation of a complex, its vibrations, and single points in four functionals, in PySCF, 2 runs (9 atoms): 3,007 to 3,827 s each on 8 vCPUs (AMD EPYC).", "CCSD(T) in a triple-zeta basis, and MP2 in that and a quadruple-zeta one, in PySCF, 2 runs (4 to 5 atoms): 2,501 to 3,344 s each on 16 vCPUs (AMD EPYC).", "CCSD(T) in a triple-zeta basis, and MP2 in that and a quadruple-zeta one, in PySCF, 2 runs (4 to 5 atoms): 11 to 54 s each on 4 vCPUs (AMD EPYC)."]}